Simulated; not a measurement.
{"formula": "K5Pb2F13", "space_group": "C2/m", "property": "Bader charges", "method": {"name": "r²SCAN, with Bader's analysis of the density", "program": "our DFT code", "known_error": "In our tests on over 100 crystals, our DFT code's and VASP's mean charges of an element differed by 0.01 e in the median, and by about 0.3 e at most, in perchlorates, where our DFT code's match a calculation with all the electrons."}, "notes": ["A Bader charge is not an oxidation state: in a salt it's usually smaller, and in an alloy it also counts how the atoms share the space.", "Our own script averages the atoms' charges, and gives any maximum of the density on a bond between two like atoms of a non-metal or metalloid to those atoms.", "The values leave out spin–orbit coupling.", "The remaining notes are on the crystal's structure and ground state.", "The gap of a halide in r²SCAN is typically 25 to 35% too narrow, by our tests."], "structure": {"cell": {"a": 12.596, "b": 6.111, "c": 9.145, "beta": 96.8}, "sites": [["K", "2a", 0, 0, 0], ["K", "4i", 0.1527, 0, 0.4291], ["K", "4i", 0.2802, 0, 0.8458], ["Pb", "4i", 0.4255, 0, 0.2629], ["F", "2d", 0, 0.5, 0.5], ["F", "8j", 0.0515, 0.2767, 0.2499], ["F", "8j", 0.1347, 0.2898, 0.9148], ["F", "8j", 0.1762, 0.2797, 0.6415]], "relaxed_in": "r²SCAN", "starting_structure": "a guess, made by putting other elements into another crystal's structure, and relaxing or resizing it with learned potentials"}, "values": {"mean_charges_e": {"K": 0.9, "Pb": 2.5, "F": -0.73}, "mean_basin_volumes_Å3": {"K": 19.2, "Pb": 12.8, "F": 16.2}}, "ground_state": {"method": "r²SCAN", "program": "our DFT code", "energy_above_hull_meV_per_atom": 1, "magnetic_order": "none"}, "notes_on_the_results": {"notes": ["The basins leave out 5% of the cell, where the density is under 0.001 electrons per bohr³."]}, "run_times": {"this_property": ["Our DFT code, r²SCAN single point with Bader charges (20 atoms, 108 k-points): 16 s on 16 vCPUs (Intel Xeon)."]}}